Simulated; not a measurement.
{"property": "nucleation of a metal on a surface: a small cluster, flat against heaped", "metal": "Ag", "atoms": 5, "substrate": "θ-TaN(0001), with a full layer of NH in the places of the next N", "series": ["Ag clusters on θ-TaN(0001), with a full layer of NH in the places of the next N, by the number of atoms", "Clusters of 5 atoms on θ-TaN(0001), with a full layer of NH in the places of the next N, by the metal", "Clusters of 5 Ag atoms, by the substrate"], "slab": "The slab was cut from the bulk crystal, with 7 atomic layers, and Ta outermost on both sides before its top was covered. The lowest 3 are held at the bulk's places. Its cell has 108 atoms. θ-TaN has the structure of WC, and isn't the usual hexagonal phase, ε. Barrier films are mostly cubic or amorphous. The full, ordered layer is an idealised ending.", "method": "Plane-wave PAW DFT, with a dipole correction, a 3×3 k-mesh and 0.15 eV of Gaussian smearing, from which the energies are extrapolated to none. PBEsol (cutoff 510 eV) chose the structures. r²SCAN+rVV10 (510 eV) and RPBE (510 eV) relaxed those again wherever they give a value, with no wider search. All are on r²SCAN+rVV10's lattice. In the DFT code each final energy had a search for lower electronic states with collinear spins, which doesn't try every magnetic order. There is no spin–orbit, zero-point or thermal term, and no vibrations were calculated. The free atom is in each method's lowest state, which needn't be the real atom's.", "search": "The learned potentials PET-MAD-S v1.6.0 and PET-OMat-S v1.0.0 (with D3) and a third one relaxed 470 random, grown and altered starts, and any that split or came within 4.3 Å of its periodic image was dropped. PBEsol at 450 eV on a 2×2 k-mesh shifted off Γ began to relax 20 of their low structures, and went on with 8, of which 4 had the full settings. A potential also chose some of the relaxations' steps, but every structure here ends on DFT's own forces (at most 0.06 eV/Å, or 0.08 in the other relaxed methods). In r²SCAN+rVV10 the lone adatom is a lower one, at another site or spin than the one that is printed, from a separate search for its diffusion in the same cell. The clusters had no such search, so that is left out of the agreement on the binding's sign.", "definitions": "A cluster is heaped if an atom sits on top of others, or stands over 1.2 Å above one and clearly further from the slab, so an upright one counts. Any other is called flat, and can be tilted, puckered or even three-dimensional. Either may be a saddle. One under which a bond of the slab has parted counts apart, as reacted. Reactions, alloying and defects weren't searched for. But for their difference, the energies are of the lower of flat and heaped, and a positive binding is a gain.", "known_errors": "This method missed our own marks against measurements. In r²SCAN+rVV10, dimers' binding on metals had a median error of 47% (0.09 eV; always guessing the measured median gives 34%), too strong in 6 of 14, with the right sign in 10 of 11 changes over 0.1 eV. Lone atoms' binding, nearly all on metals, had a median error of 26% (0.53 eV; always guessing the measured median gives 15%), too strong in 21 of 26, with the right sign in 48 of 62 changes over 0.1 eV. Whether the flat cluster of six is the lower gave the observed wetting in 50 of 59 pairs, and wrongly said 'wets' in 9 and 'does not wet' in 0, while guessing that metals alone are wetted gets 50. No nitride, silica or passivated face was among these. A search of twice the effort from another seed, on 25 random pairs of this sort, ended over 0.1 eV lower for 8 of 129 structures and as much higher for 1 (by at most 1.2 eV, or 11% of that one's binding against free atoms). It found 6 forms that the first hadn't, and missed 3. With a denser mesh (and a metal one layer thicker) or a wider sheet, the binding per atom of 12 clusters of four against free atoms moved by at most 0.09 eV (2%). Heaped less flat moved by at most 0.11 eV (10% of its mean size), but for one case whose new search missed the lowest heap, by 2.0 eV.", "doubts": ["Some of these results are doubtful; see the notes after them."], "energies_eV": {"heaped less flat, for the whole cluster (positive if flat is lower)": {"PBEsol": -0.39, "r²SCAN+rVV10": -0.42, "RPBE": 0.31}, "binding per atom, against lone adatoms": {"PBEsol": 1.21, "r²SCAN+rVV10": 1.15, "RPBE": 0.92}, "binding of the last atom, against a lone adatom": {"PBEsol": 1.68, "r²SCAN+rVV10": 1.68, "RPBE": 1.25}, "energy per atom over the bulk metal": {"PBEsol": 1.37, "r²SCAN+rVV10": 1.39, "RPBE": 0.92}, "binding per atom, against free atoms": {"PBEsol": 1.71, "r²SCAN+rVV10": 1.78, "RPBE": 1.1}, "binding against two clusters, of 3 and 2 atoms": {"PBEsol": 1.38, "r²SCAN+rVV10": 1.37, "RPBE": 1.21}}, "agreement_on_the_sign": {"heaped less flat, for the whole cluster (positive if flat is lower)": "the methods disagree", "binding per atom, against lone adatoms": "all 2 methods agree"}, "structures_in_PBEsol": {"surface_cell_ang": [[10.15, 0.0], [-5.07, 8.79]], "flat": {"shape": "planar", "raised_atoms": 0, "distances_between_neighbours_ang": [2.63, 2.63, 2.67, 2.7, 2.7, 2.72, 2.72], "each_atom's_nearest_in_the_slab_ang": ["H 2.60, H 2.66, H 2.72", "H 2.68, H 2.77, H 2.77", "H 2.59, H 2.65, H 2.73", "H 2.58, H 2.58, H 2.91", "H 2.58, H 2.60, H 2.90"], "heights_over_the_clean_slab's_highest_atom_but_H_ang": [3.1, 3.17, 3.1, 3.12, 3.12], "largest_move_of_a_slab_atom_but_H_ang": 0.03, "bader_charge_e": -0.21, "atoms'_Hirshfeld_moments_muB": [0.0, 0.0, 0.0, 0.0, 0.0], "moment_of_the_cell_muB": 0.0, "work_function_eV": 4.29, "binding_within_the_cluster_lifted_off_and_frozen_eV": 7.32, "binding_of_that_frozen_cluster_to_the_slab_eV": 0.87, "distance_to_its_periodic_image_ang": 5.5, "atoms_from_its_middle_ang": ["Ag 1.42 -1.34 -0.02", "Ag -0.95 0.00 0.05", "Ag 1.42 1.33 -0.02", "Ag -0.94 2.63 0.00", "Ag -0.95 -2.62 0.00"], "nearest_slab_atoms_ang": ["H -1.92 -1.47 -2.09", "H -1.92 1.47 -2.09", "H 0.56 2.88 -2.10", "H 0.64 0.00 -2.11", "H 0.56 -2.87 -2.10", "H 3.08 1.41 -2.09", "H 3.08 -1.40 -2.09", "H -1.96 -4.37 -2.09", "H -1.96 4.37 -2.09"]}, "heaped": {"shape": "planar", "raised_atoms": 3, "distances_between_neighbours_ang": [2.58, 2.59, 2.66, 2.68, 2.73, 2.75], "each_atom's_nearest_in_the_slab_ang": ["H 2.19, H 2.30, N 2.31, H 2.39, N 2.56", "H 2.47", "H 2.24, H 2.24, H 2.36, N 2.45, N 2.46, N 2.61", "H 3.94", "H 3.96"], "heights_over_the_clean_slab's_highest_atom_but_H_ang": [1.84, 3.37, 1.82, 4.4, 4.41], "largest_move_of_a_slab_atom_but_H_ang": 0.08, "bader_charge_e": 0.29, "atoms'_Hirshfeld_moments_muB": [0.0, 0.0, 0.0, 0.0, 0.0], "moment_of_the_cell_muB": 0.0, "work_function_eV": 3.38, "binding_within_the_cluster_lifted_off_and_frozen_eV": 6.78, "binding_of_that_frozen_cluster_to_the_slab_eV": 1.8, "distance_to_its_periodic_image_ang": 5.2, "atoms_from_its_middle_ang": ["Ag 2.26 0.07 -1.33", "Ag 0.00 -0.01 0.20", "Ag -2.27 -0.05 -1.35", "Ag -2.45 -0.06 1.23", "Ag 2.46 0.05 1.24"], "nearest_slab_atoms_ang": ["H 0.28 -0.10 -2.25", "H -1.40 1.83 -2.19", "H -1.42 -1.94 -2.19", "H 3.66 1.71 -2.14", "N 0.83 -0.05 -3.14", "H -4.50 -0.06 -2.13", "H 3.58 -1.76 -2.13", "N -1.59 1.48 -3.14", "N -1.59 -1.59 -3.14", "N 3.47 1.46 -3.12", "N -4.20 -0.06 -3.11", "N 3.47 -1.56 -3.13", "Ta -2.47 -0.06 -4.34", "Ta 2.60 -0.06 -4.34", "H 0.92 2.85 -2.15"]}}, "lone_adatom": {"binding_against_the_free_atom_eV": {"PBEsol": 0.51, "r²SCAN+rVV10": 0.62, "RPBE": 0.17}, "in_PBEsol": {"each_atom's_nearest_in_the_slab_ang": ["H 2.33, H 2.33, H 2.38"], "heights_over_the_clean_slab's_highest_atom_but_H_ang": [2.78], "largest_move_of_a_slab_atom_but_H_ang": 0.02, "bader_charge_e": -0.21, "atoms'_Hirshfeld_moments_muB": [0.0], "moment_of_the_cell_muB": 0.0, "work_function_eV": 3.95}}, "free_atom's_unpaired_electrons": {"PBEsol": 1.0, "r²SCAN+rVV10": 1.0, "RPBE": 1.0}, "bulk_metal_cohesive_energy_eV": {"PBEsol": 3.09, "r²SCAN+rVV10": 3.17, "RPBE": 2.02}, "clean_slab_in_PBEsol": {"work_function_eV": 2.85}, "other_runs": "Those of the lone adatom, the clean slab and the other references are in this pair's record of two atoms, and each smaller cluster's in its own.", "notes_on_the_results": {"doubts": ["The lone adatom is only metastable. A separate search found one that stretches or opens a bond of the surface, and is more strongly bound by 0.20 eV in r²SCAN+rVV10 (24% of its binding).", "With 4 and 5 Ag a learned potential gave a lower structure that came too near its periodic image, such as an endless chain, so a larger cell may hold a lower and longer shape.", "The program questioned the state or energy of the lone adatom in r²SCAN+rVV10 (lower_energy_magnetic_state, unconfirmed_state), the heaped cluster in r²SCAN+rVV10 (lower_energy_magnetic_state) and the clean slab in r²SCAN+rVV10 (lower_energy_magnetic_state).", "The clean slab is magnetic in r²SCAN+rVV10, which may be an artefact, and the energies there include whatever of that magnetism the metal quenches."]}, "run_times": ["relaxations with a learned potential, and not DFT, 5 runs (113 atoms): 1 to 22 s each on one shared H100.", "search for a cluster's structures on the learned potential PET-MAD-S v1.6.0 (113 atoms): 384 s on 8 vCPUs (AMD EPYC).", "search for a cluster's structures on the learned potential PET-OMat-S v1.0.0 (113 atoms): 413 s on 8 vCPUs (AMD EPYC).", "PBEsol points of a first look at a cluster, in the DFT code, 6 runs (113 atoms): 86 to 250 s each on 8 vCPUs (AMD EPYC, AMD EPYC 9755, Intel Xeon).", "PBEsol points of a first look at a cluster (first steps chosen on PET-MAD-S v1.6.0, corrected to them), in the DFT code, 7 runs (113 atoms): 136 to 308 s each on 8 vCPUs (AMD EPYC, AMD EPYC 9755, Intel Xeon).", "PBEsol points of a first look at a cluster (first steps chosen on PET-OMat-S v1.0.0, corrected to them), in the DFT code, 7 runs (113 atoms): 104 to 314 s each on 8 vCPUs (AMD EPYC, AMD EPYC 9755, Intel Xeon).", "PBEsol points that relax a cluster (first steps chosen on PET-MAD-S v1.6.0, corrected to them), in the DFT code, 2 runs (113 atoms): 162 to 295 s each on 8 vCPUs (AMD EPYC).", "PBEsol points that relax a cluster, with the search for lower states, in the DFT code, 2 runs (113 atoms): 426 to 1,510 s each on 32 vCPUs (Intel Xeon).", "PBEsol points that relax a cluster, with the search for lower states (first steps chosen on PET-MAD-S v1.6.0, corrected to them), in the DFT code, 2 runs (113 atoms): 424 to 1,144 s each on 32 vCPUs (Intel Xeon).", "r²SCAN+rVV10 points that relax a cluster, with the search for lower states (first steps chosen on PET-MAD-S v1.6.0, corrected to them), in the DFT code, 2 runs (113 atoms): 3,149 to 5,693 s each on 32 vCPUs (Intel Xeon).", "RPBE points that relax a cluster, with the search for lower states (first steps chosen on PET-MAD-S v1.6.0, corrected to them), in the DFT code, 2 runs (113 atoms): 1,425 to 2,632 s each on 32 vCPUs (Intel Xeon).", "PBEsol single points of a cluster lifted off its slab, with the search for lower states, in the DFT code, 2 runs (5 atoms): 55 to 71 s each on 8 vCPUs (AMD EPYC, Intel Xeon)."]}